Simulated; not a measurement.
{"formula": "ZrTa(PO4)3", "space_group": "R3c", "property": "orbital make-up of the electronic states", "method": {"name": "r²SCAN, with Löwdin's projections of the states", "program": "our DFT code", "known_error": "In our tests on 61 crystals, our DFT code and VASP agreed within 0.05 eV on a centre and 1 point on a share nine times in ten, but another choice of orbitals often changes a share by 10 to 60% of itself, and typically moves a centre by 0.1 eV, or by 0.3 for an early metal's d and 0.7 for a metal's p."}, "notes": ["Our DFT code projects the states on free atoms' orbitals, made orthogonal by Löwdin's method, and our own script averages over energy, so counts and shares are approximate.", "A shell's centre is the mean energy of the middle 80% of its filled states, over all its element's atoms, and its marks are the means around their 10% and 90% points. Its count includes its share of the bonds, so a formally empty shell has one too.", "What a shell has below the lowest energy that is counted, as in the 2s bands of N, O and F, is left out, so its count can be short.", "Energies are from the valence-band top, and states are counted down to −12 eV. A shell may have gaps between its marks, so its centre is a mean and needn't be a level. Weight in a distant band can pull a mark far out, and the centre too.", "The shares of the highest filled and the lowest empty state are means over any states that are degenerate with them. Those within 0.3 eV can differ, since a flatter band nearby can outweigh that state.", "The rest of the states lies in shells that aren't named, such as most elements' outer s, or in no orbital, as between the atoms. Most metals' empty p shells aren't projected on, so their neighbours' counts and shares take in part of that weight.", "These states are calculated without spin–orbit coupling, which would split Ta 5d.", "The remaining notes are on the crystal's structure and ground state.", "In a wide-gap oxide of Ti, V, Nb, Ta, Mo or W, the gap in r²SCAN is typically 0 to 15% below the measured edge of absorption, by our tests.", "With spin–orbit coupling a gap in r²SCAN is usually too narrow, so it needn't be nearer the real one than the gap without."], "structure": {"cell": {"a": 8.803, "c": 22.515}, "sites": [["Zr", "6a", 0, 0, -0.0003], ["Ta", "6a", 0, 0, 0.2171], ["P", "18b", 0.0585, 0.3797, 0.2767], ["O", "18b", 0.0198, 0.1953, 0.5556], ["O", "18b", 0.047, 0.1998, 0.2671], ["O", "18b", 0.1411, 0.458, 0.6201], ["O", "18b", 0.1759, 0.466, 0.3317]], "relaxed_in": "r²SCAN", "starting_structure": "a guess, made by putting other elements into another crystal's structure, and relaxing or resizing it with learned potentials"}, "values": {"filled_shells": {"Zr 4d": {"electrons_per_atom": 1.7, "centre_eV": -3.84, "lower_mark_eV": -7.2, "upper_mark_eV": -1.2}, "Ta 5d": {"electrons_per_atom": 2.3, "centre_eV": -4.64, "lower_mark_eV": -8.4, "upper_mark_eV": -1.8}, "P 3p": {"electrons_per_atom": 1.0, "centre_eV": -5.12, "lower_mark_eV": -6.7, "upper_mark_eV": -2.3}, "O 2p": {"electrons_per_atom": 5.0, "centre_eV": -2.82, "lower_mark_eV": -6.5, "upper_mark_eV": -0.4}}, "shares_within_0.3_eV_of_the_valence_band_top_percent": {"O 2p": 98, "the rest": 1}, "shares_within_0.3_eV_of_the_conduction_band_bottom_percent": {"Ta 5d": 68, "O 2p": 18, "P 3p": 5, "Zr 4d": 3, "the rest": 6}, "shares_of_the_highest_filled_state_percent": {"O 2p": 99, "the rest": 1}, "shares_of_the_lowest_empty_state_percent": {"Ta 5d": 69, "O 2p": 16, "P 3p": 6, "Zr 4d": 1, "the rest": 7}}, "ground_state": {"method": "r²SCAN", "program": "our DFT code", "energy_above_hull_meV_per_atom": 0, "magnetic_order": "none"}, "run_times": {"this_property": ["Our DFT code, r²SCAN single point with density of states (34 atoms, 4×4×4 k-mesh, 8×8×8 k-mesh for the density of states): 81 s on 16 vCPUs (AMD EPYC)."]}}